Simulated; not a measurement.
{"series": "Competing phases: perovskite SrHfO₃ with n times 1 Sn for Hf, with its cations in a quasi-random order, stress-free", "what_changes": "the share", "about": "These values are gathered from the members' own records, and the series may have further members that aren't given here. A pair of members is compared in the methods that have both. The methods disagree on it if two put it in opposite orders, each by more than any stated margin, and it's otherwise too close to tell if one is within that margin. Signs are counted likewise. A percentage is null where the mean size is within the margin. Agreement between methods doesn't show that they're right.", "quantities": [{"quantity": "its energy over the compounds into which it could split, in meV per formula unit", "methods_and_checks": ["DFT in VASP at 0 K, in small ordered cells, from structures that the learned potential PET-MAD proposed. Each functional has its own relaxations, but for HSE06, which is on the r²SCAN+rVV10 structures. For such cells it has no check against measurements. A doped cell is one arrangement in one shape of cell, either of which can decide the sign of a change."], "members": [{"member": "n = 2 in 8 formula units, Sr₈Hf₆Sn₂O₂₄", "note": "As the cell repeats, its added Sn atoms form endless rows of sites under 4 Å apart.", "r²SCAN+rVV10": -22.2, "PBEsol": -23.6, "LDA": -24.9, "HSE06": -20.2}, {"member": "n = 4 in 8 formula units, Sr₈Hf₄Sn₄O₂₄", "note": "As the cell repeats, its added Sn atoms form an endless network of sites under 4 Å apart.", "r²SCAN+rVV10": -34.5, "PBEsol": -36.1, "LDA": -38.1, "HSE06": -31.1}, {"member": "n = 6 in 8 formula units, Sr₈Hf₂Sn₆O₂₄", "note": "As the cell repeats, its remaining Hf atoms form endless rows of sites under 4 Å apart.", "r²SCAN+rVV10": -25.0, "PBEsol": -25.9, "LDA": -27.2, "HSE06": -22.7}], "agreement": {"margin": 1.5, "all methods": {"on_each_member's_sign": {"agree": 3, "disagree": 0}, "on_each_pair's_order": {"agree": 3, "disagree": 0}}, "PBEsol against r²SCAN+rVV10": {"on_each_member's_sign": {"agree": 3, "disagree": 0}, "on_each_pair's_order": {"agree": 3, "disagree": 0}, "mean_difference": -1.3, "mean_absolute_difference_as_percent_of_the_mean_size": 4.8, "mean_absolute_difference_in_changes_between_members_as_percent_of_their_mean_size": 5.7}, "LDA against r²SCAN+rVV10": {"on_each_member's_sign": {"agree": 3, "disagree": 0}, "on_each_pair's_order": {"agree": 3, "disagree": 0}, "mean_difference": -2.83, "mean_absolute_difference_as_percent_of_the_mean_size": 10.4, "mean_absolute_difference_in_changes_between_members_as_percent_of_their_mean_size": 11.4}, "HSE06 against r²SCAN+rVV10": {"on_each_member's_sign": {"agree": 3, "disagree": 0}, "on_each_pair's_order": {"agree": 3, "disagree": 0}, "mean_difference": 2.57, "mean_absolute_difference_as_percent_of_the_mean_size": 9.4, "mean_absolute_difference_in_changes_between_members_as_percent_of_their_mean_size": 11.4}}}]}